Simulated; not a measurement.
{"formula": "K2Pd(SO4)2", "space_group": "P-1", "property": "lattice thermal conductivity", "of": {"temperature_K": 300}, "method": {"name": "the phonons' Boltzmann equation with three-phonon, four-phonon and isotope scattering, and wave-like tunnelling between branches, on forces from r²SCAN", "program": "The DFT code, and phono3py 4.13, with our own scripts for the force constants, the four-phonon rates and the isotopes' scattering", "known_error": "In our test of r²SCAN near 300 K on 44 crystals that are bonded in three dimensions, it lay typically 13% above single crystals' measured values and 50% above polycrystals', and one in ten was off by a factor of 2. Our first tests had four-phonon rates from the quartic constants alone. With this record's method, on r²SCAN's or r²SCAN+rVV10's forces from the DFT code, 68 crystals' conductivities near 300 K lay a median of 12% above their measured values, and missed them by a factor of 1.3 on average. Most of those have no molecular ion."}, "notes": ["The crystal is taken as perfectly ordered, and any mixing of its elements on one kind of site, as in a solid solution, would usually lower the conductivity, and greatly if their masses differ widely.", "The conductivity is a mean over directions, for the perfect lattice as it is at 0 K, whether or not that survives to this temperature.", "The force constants were fitted to the forces in 142 randomly displaced supercells, with Born charges found by perturbation theory with r²SCAN.", "The strongest bonds set the cubic forces' share, which says little of a loosely held atom.", "The carriers' medians are weighted by the heat that each mode carries, and that of the free path needn't be the product of the other two. These medians follow whichever modes still carry the heat, so more scattering can raise them.", "The carriers' speed along a direction is only its part that way, and the figures that name no direction are of the mean.", "Branches are counted from the lowest at each wavevector.", "The phonons' mesh has 693 wavevectors, and a listed mode's share of the heat is that of all its equivalent wavevectors together. The modes nearest Γ also stand for the longer waves that the mesh misses, so their shares, and those of the lowest frequencies, depend on the mesh.", "Tunnelling between branches is in the conductivity, and is left out of the shares of the heat and of the medians.", "An element's sites are numbered in the order in which the structure lists them.", "Wavevectors q are in the reciprocal axes of the conventional cell.", "The remaining notes are on the crystal's structure and ground state.", "In our tests on compounds of Rh, Ir, Pd, Pt or Au with oxygen or a halogen, the gap in r²SCAN was typically 30 to 50% narrower than HSE06's, which may itself be too wide."], "structure": {"cell": {"a": 4.935, "b": 6.888, "c": 7.079, "alpha": 75.77, "beta": 83.42, "gamma": 68.19}, "sites": [["K", "2i", 0.3459, 0.3226, 0.2968], ["Pd", "1a", 0, 0, 0], ["S", "2i", 0.3942, 0.2599, 0.7961], ["O", "2i", 0.2124, 0.2058, 0.9745], ["O", "2i", 0.2461, 0.4787, 0.6887], ["O", "2i", 0.336, 0.7371, 0.122], ["O", "2i", 0.4669, 0.1025, 0.677]], "relaxed_in": "r²SCAN", "starting_structure": "a guess, made by putting other elements into another crystal's structure, and relaxing or resizing it with learned potentials"}, "values": {"conductivity_W_per_m_K": 1.4, "conductivity_by_axis_W_per_m_K": {"a": 2.2, "b": 1.2, "c": 0.87}, "principal_conductivities_W_per_m_K": [0.73, 1.1, 2.3], "isotopically_pure_conductivity_W_per_m_K": 1.4, "conductivity_in_100_nm_grains_W_per_m_K": 1.2, "conductivity_by_axis_within_one_100_nm_grain_W_per_m_K": {"a": 2.0, "b": 1.0, "c": 0.77}, "frequency_below_which_heat_is_carried_in_100_nm_grains_cm-1": {"50%": 48, "90%": 307}, "percent_of_heat_by_the_lowest_three_branches_in_100_nm_grains": 69, "lattice_thermal_diffusivity_mm2_per_s": 0.81, "isochoric_heat_capacity_MJ_per_m3_K": 1.71, "heat_carriers": {"median_free_path_nm": 8.6, "median_speed_km_per_s": 2.1, "median_lifetime_ps": 3.7, "percent_of_heat_capacity_that_carries_half_the_heat": 1.8}, "heat_carriers_along_the_best_direction": {"median_speed_km_per_s": 2.0, "median_lifetime_ps": 3.2, "percent_of_heat_capacity_that_carries_half_the_heat": 1.4}, "heat_carriers_along_the_worst_direction": {"median_speed_km_per_s": 1.2, "median_lifetime_ps": 4.0, "percent_of_heat_capacity_that_carries_half_the_heat": 0.92}, "frequency_below_which_heat_is_carried_cm-1": {"50%": 42, "90%": 285}, "percent_of_heat_by_frequency_cm-1": {"0 to 100": 80, "100 to 200": 8, "200 to 300": 2, "300 to 400": 4, "400 to 500": 0, "500 to 600": 1, "over 600": 5}, "percent_of_heat_by_branch": {"1": 26, "2": 24, "3": 23, "4": 4, "5": 2, "6": 1, "7 to 39": 20}, "modes_that_carry_the_most_heat": [{"branch": 3, "at": "q = (1/11, −2/99, 0)", "equivalent_wavevectors": 2, "frequency_cm-1": 33, "speed_km_per_s": 4.8, "lifetime_ps": 11, "percent_of_heat": 2.2}, {"branch": 1, "at": "q = (0, 0, 1/7)", "equivalent_wavevectors": 2, "frequency_cm-1": 10, "speed_km_per_s": 1.9, "lifetime_ps": 62, "percent_of_heat": 2.0}, {"branch": 2, "at": "q = (0, 1/9, 0)", "equivalent_wavevectors": 2, "frequency_cm-1": 12, "speed_km_per_s": 2.0, "lifetime_ps": 56, "percent_of_heat": 1.8}, {"branch": 3, "at": "q = (1/11, 1/11, 0)", "equivalent_wavevectors": 2, "frequency_cm-1": 31, "speed_km_per_s": 4.6, "lifetime_ps": 8.5, "percent_of_heat": 1.5}, {"branch": 2, "at": "q = (1/11, 1/11, 0)", "equivalent_wavevectors": 2, "frequency_cm-1": 15, "speed_km_per_s": 2.5, "lifetime_ps": 28, "percent_of_heat": 1.5}, {"branch": 3, "at": "q = (1/11, 1/11, 1/7)", "equivalent_wavevectors": 2, "frequency_cm-1": 38, "speed_km_per_s": 4.4, "lifetime_ps": 8.7, "percent_of_heat": 1.4}, {"branch": 1, "at": "q = (1/11, −2/99, 0)", "equivalent_wavevectors": 2, "frequency_cm-1": 12, "speed_km_per_s": 1.6, "lifetime_ps": 58, "percent_of_heat": 1.3}, {"branch": 3, "at": "q = (−1/11, 2/99, 1/7)", "equivalent_wavevectors": 2, "frequency_cm-1": 31, "speed_km_per_s": 3.7, "lifetime_ps": 12, "percent_of_heat": 1.2}], "heat_capacity_weighted_anharmonic_linewidth_percent_of_frequency": 3.7, "cubic_forces_at_classical_thermal_displacements_percent_of_harmonic": 15, "four_phonon_percent_of_heat_carrying_phonons_scattering": 12, "tunnelling_percent_of_conductivity": 15}, "ground_state": {"method": "r²SCAN", "program": "dft", "energy_above_hull_meV_per_atom": 0, "magnetic_order": "none"}, "notes_on_the_results": {"notes": ["The isotopes' scattering is by Tamura's formula, with each atom's density of modes from our own sum over 25,641 wavevectors, in place of phono3py's widths.", "The four-phonon rates are our own sum of the golden rule. Beside the quartic constants, their amplitude has the cubic ones in second order, which cancel much of the quartic term where stiff bonds swing.", "Resonances, which the three-phonon rates already count, are subtracted from the four-phonon ones, and a rate that then falls below zero is set to zero.", "The direction of the lowest principal value lies 22° from c.", "The conductivity would be 13% higher without four-phonon scattering, and 2% lower in the relaxation-time approximation.", "Our own correction for the longest sound waves, which phono3py's mesh samples poorly, gives 9% of the conductivity.", "The grains' walls are taken to scatter every phonon. The conductivity in grains includes 0.21 W/(m K) of tunnelling, which was calculated again with the walls' scattering added to the modes' widths. The values by axis within one grain include tunnelling.", "Tunnelling isn't calculated again for the mean values without four-phonon scattering and with one isotope of each element, but is held at 0.21 W/(m K).", "By the fitted force constants, the lowest optical mode at Γ is 73 cm⁻¹, with 47% of its kinetic energy on O (27% on O2 and 11% on O4), 37% on K and 15% on S; and the lowest mode of the waves that double the cell, at q = (0, 1/2, 1/2), is 21 cm⁻¹, moving the atoms mostly along a, with 35% of its kinetic energy on O, 29% on Pd, 19% on K and 18% on S. Under 40 cm⁻¹ the fit can be off by tens of cm⁻¹, and can hide a weak instability. A mode can be low because its atoms are heavy, so these shares needn't show which atom is held most loosely.", "A separate calculation of its harmonic spectrum, by frozen waves, found no imaginary mode at its own wavevectors."]}, "run_times": {"this_property": ["Drawing of randomly displaced supercells: 2 s on 4 vCPUs (AMD EPYC).", "r²SCAN single point, 76 runs: from 5 s (52 atoms, 2×2×2 k-mesh) to 27 s (65 atoms, 6 k-points) on 16 vCPUs, summing to 14 min.", "r²SCAN single point, 70 runs: from 16 s (39 atoms, 4 k-points) to 29 s (39 atoms, 2×2×2 k-mesh) on 4 vCPUs (Intel Xeon), summing to 27 min.", "r²SCAN DFPT permittivity and Born charges with their ground state (13 atoms, 72 k-points, further k-points of its own for the field's response): 29 s on 16 vCPUs (Intel Xeon).", "phono3py and our own script, phonon Boltzmann transport with three-phonon scattering and randomly sampled four-phonon processes, after a fit of force constants to given forces (13 atoms, 693 three-phonon q-points): 21 min on 16 vCPUs (AMD EPYC).", "Together these used 11 vCPU-hours."]}}